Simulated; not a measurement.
{"formula": "Pd(AsF6)2", "space_group": "P-1", "property": "Bader charges", "method": {"name": "r²SCAN+rVV10, with Bader's analysis of the density", "program": "our DFT code", "known_error": "In our tests on over 100 crystals, our DFT code's and VASP's mean charges of an element differed by 0.01 e in the median, and by about 0.3 e at most, in perchlorates, where our DFT code's match a calculation with all the electrons."}, "notes": ["A Bader charge is not an oxidation state: in a salt it's usually smaller, and in an alloy it also counts how the atoms share the space.", "Our own script averages the atoms' charges, and gives any maximum of the density on a bond between two like atoms of a non-metal or metalloid to those atoms.", "The remaining notes are on the crystal's structure and ground state.", "A crystal with this formula and space group has been made, but this one began from another, predicted structure, and needn't have the same arrangement of atoms."], "caution": "The crystal's structure or ground state is in some doubt; see the notes after the results.", "structure": {"cell": {"a": 5.056, "b": 5.065, "c": 8.264, "alpha": 86.21, "beta": 76.09, "gamma": 68.38}, "sites": [["Pd", "1a", 0, 0, 0], ["As", "2i", 0.4746, 0.7658, 0.2693], ["F", "2i", 0.2821, 0.2011, 0.9362], ["F", "2i", 0.238, 0.7152, 0.4391], ["F", "2i", 0.2898, 0.1808, 0.6335], ["F", "2i", 0.26, 0.7094, 0.1282], ["F", "2i", 0.2783, 0.1189, 0.2596], ["F", "2i", 0.3293, 0.59, 0.7641]], "relaxed_in": "r²SCAN+rVV10", "starting_structure": "a guess, made by putting other elements into another crystal's structure, and relaxing or resizing it with learned potentials"}, "values": {"mean_charges_e": {"Pd": 1.27, "As": 3.23, "F": -0.65}, "mean_basin_volumes_Å3": {"Pd": 15.6, "As": 5.2, "F": 13.7}}, "ground_state": {"method": "r²SCAN+rVV10", "program": "our DFT code", "energy_above_hull_meV_per_atom": 46, "magnetic_order": "none"}, "notes_on_the_results": {"notes": ["The remaining notes are on the crystal's structure and ground state.", "The crystal lies 46 meV per atom above another structure of this formula, one from our own calculations in space group P-1 too, with much the same sites but 4% smaller in volume.", "In our tests on compounds of Rh, Ir, Pd, Pt or Au with oxygen or a halogen, so narrow a gap in r²SCAN+rVV10 was typically 45 to 65% narrower than HSE06's, which may itself be too wide."]}, "run_times": {"this_property": ["Our DFT code, r²SCAN+rVV10 single point with Bader charges (15 atoms, 224 k-points): 17 s on 16 vCPUs (AMD EPYC)."]}}